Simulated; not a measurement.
{"property": "nucleation of a metal on a surface: a small cluster, flat against heaped", "metal": "W", "atoms": 2, "substrate": "bare β-Si₃N₄(0001)", "series": ["W clusters on bare β-Si₃N₄(0001), by the number of atoms", "Clusters of 2 atoms on bare β-Si₃N₄(0001), by the metal", "Clusters of 2 W atoms, by the substrate"], "slab": "The slab was cut from the bulk crystal, with five atomic planes. Its lowest layers are held at the bulk's places, and their cut bonds are capped with H. Its top was annealed with the learned potential PET-MAD-S 1.6, and r²SCAN+rVV10 then chose among several forms. Its cell has 123 atoms. This is the cleaved face, whose threefold Si and twofold N atoms have states in the gap. The crystal's own narrow channels run straight through the slab, to its held back. So a structure in which the slab's atoms have moved far can count some of that gain as binding.", "method": "Plane-wave PAW DFT, with a dipole correction, a 2×2 k-mesh and 0.03 eV of Gaussian smearing, from which the energies are extrapolated to none. r²SCAN+rVV10 (cutoff 510 eV) chose the structures. PBEsol (510 eV) and rev-vdW-DF2 (510 eV) relaxed those again wherever they give a value, with no wider search. All are on r²SCAN+rVV10's lattice. HSE06+D3(BJ) (510 eV) gives single points on r²SCAN+rVV10's structures. In the DFT code each final energy had a search for lower electronic states with collinear spins, which doesn't try every magnetic order. There is no spin–orbit, zero-point or thermal term, and no vibrations were calculated. The free atom is in each method's lowest state, which needn't be the real atom's.", "search": "The learned potentials PET-MAD-S v1.6.0 and PET-OMat-S v1.0.0 (with D3) and a third one relaxed 350 random, grown and altered starts, and any that split or came within 4.3 Å of its periodic image was dropped. r²SCAN+rVV10 at 450 eV on a 1×1 k-mesh shifted off Γ began to relax 11 of their low structures, and went on with 6, of which 3 had the full settings. A potential also chose some of the relaxations' steps, but every structure here ends on DFT's own forces (at most 0.06 eV/Å, or 0.08 in the other relaxed methods).", "definitions": "A cluster is heaped if an atom sits on top of others, or stands over 1.2 Å above one and clearly further from the slab, so an upright one counts. Any other is called flat, and can be tilted, puckered or even three-dimensional. Either may be a saddle. One under which a bond of the slab has parted counts apart, as reacted. Reactions, alloying and defects weren't searched for. But for their difference, the energies are of the lower of flat and heaped, and a positive binding is a gain.", "known_errors": "This method missed our own marks against measurements. In r²SCAN+rVV10, dimers' binding on metals had a median error of 47% (0.09 eV; always guessing the measured median gives 34%), too strong in 6 of 14, with the right sign in 10 of 11 changes over 0.1 eV. Lone atoms' binding, nearly all on metals, had a median error of 26% (0.53 eV; always guessing the measured median gives 15%), too strong in 21 of 26, with the right sign in 48 of 62 changes over 0.1 eV. Whether the flat cluster of six is the lower gave the observed wetting in 50 of 59 pairs, and wrongly said 'wets' in 9 and 'does not wet' in 0, while guessing that metals alone are wetted gets 50. No nitride, silica or passivated face was among these. A search of twice the effort from another seed, on 25 random pairs of this sort, ended over 0.1 eV lower for 8 of 129 structures and as much higher for 1 (by at most 1.2 eV, or 11% of that one's binding against free atoms). It found 6 forms that the first hadn't, and missed 3. With a denser mesh (and a metal one layer thicker) or a wider sheet, the binding per atom of 12 clusters of four against free atoms moved by at most 0.09 eV (2%). Heaped less flat moved by at most 0.11 eV (10% of its mean size), but for one case whose new search missed the lowest heap, by 2.0 eV.", "doubts": ["Some of these results are doubtful; see the notes after them."], "note": "Its flat form's atoms differ in height by 1.3 Å, so that form isn't a level layer. Its heaped form reaches 1.2 Å deeper than the flat one, into the surface or a hollow of it, and so isn't a mound on top.", "energies_eV": {"heaped less flat, for the whole cluster (positive if flat is lower)": {"r²SCAN+rVV10": 0.25, "PBEsol": -0.34, "rev-vdW-DF2": -0.22, "HSE06+D3(BJ)": 0.1}, "binding per atom, against lone adatoms": {"r²SCAN+rVV10": 0.0, "PBEsol": 0.28, "rev-vdW-DF2": 0.23, "HSE06+D3(BJ)": -0.16}, "binding of the last atom, against a lone adatom": {"r²SCAN+rVV10": 0.01, "PBEsol": 0.56, "rev-vdW-DF2": 0.46, "HSE06+D3(BJ)": -0.31}, "energy per atom over the bulk metal": {"r²SCAN+rVV10": 1.65, "PBEsol": 1.45, "rev-vdW-DF2": 1.44}, "binding per atom, against free atoms": {"r²SCAN+rVV10": 6.7, "PBEsol": 7.7, "rev-vdW-DF2": 7.29, "HSE06+D3(BJ)": 6.7}}, "agreement_on_the_sign": {"heaped less flat, for the whole cluster (positive if flat is lower)": "the methods disagree", "binding per atom, against lone adatoms": "the methods disagree"}, "reacted_over_the_lowest_intact_in_r²SCAN+rVV10_eV": -0.13, "structures_in_r²SCAN+rVV10": {"surface_cell_ang": [[13.16, 0.0], [-6.58, 11.4]], "flat": {"shape": "a line", "raised_atoms": 0, "distances_between_neighbours_ang": [2.35], "each_atom's_nearest_in_the_slab_ang": ["N 1.96, N 2.05", "N 1.96"], "heights_over_the_clean_slab's_highest_atom_but_H_ang": [-0.06, 1.24], "largest_move_of_a_slab_atom_but_H_ang": 0.53, "bader_charge_e": 1.72, "atoms'_Hirshfeld_moments_muB": [0.2, -1.5], "moment_of_the_cell_muB": -2.0, "highest_filled_and_lowest_empty_level_on_the_mesh_from_the_vacuum_eV": [-4.87, -3.82], "binding_within_the_cluster_lifted_off_and_frozen_eV": 3.36, "binding_of_that_frozen_cluster_to_the_slab_eV": 10.04, "distance_to_its_periodic_image_ang": 11.3, "atoms_from_its_middle_ang": ["W -0.96 0.19 -0.65", "W 0.96 -0.19 0.65"], "nearest_slab_atoms_ang": ["N 1.80 -1.03 -0.90", "N -0.68 2.09 -1.01", "N -2.42 -1.22 -0.94", "Si -3.30 0.26 -0.76", "Si 0.65 -2.33 -0.72", "Si 1.04 2.00 -0.72", "N -2.80 1.06 -2.31", "Si -1.72 2.44 -2.32", "N -0.28 -2.36 -2.24", "Si -2.04 -2.23 -2.25", "Si 2.25 -0.19 -2.33", "N 1.56 1.39 -2.32"]}, "heaped": {"shape": "a line", "raised_atoms": 1, "distances_between_neighbours_ang": [2.15], "each_atom's_nearest_in_the_slab_ang": ["N 2.44, N 2.47, N 2.52, Si 2.60, Si 2.63, Si 2.64", "N 2.31, N 2.32, N 2.32, N 2.33, N 2.34, N 2.34"], "heights_over_the_clean_slab's_highest_atom_but_H_ang": [0.84, -1.31], "largest_move_of_a_slab_atom_but_H_ang": 0.59, "bader_charge_e": 2.3, "atoms'_Hirshfeld_moments_muB": [0.0, 0.0], "moment_of_the_cell_muB": 0.0, "highest_filled_and_lowest_empty_level_on_the_mesh_from_the_vacuum_eV": [-5.47, -3.05], "binding_within_the_cluster_lifted_off_and_frozen_eV": 3.77, "binding_of_that_frozen_cluster_to_the_slab_eV": 9.38, "distance_to_its_periodic_image_ang": 13.2, "atoms_from_its_middle_ang": ["W -0.03 0.00 1.07", "W 0.03 0.00 -1.07"], "nearest_slab_atoms_ang": ["N 1.89 1.30 -1.48", "N 0.20 -2.28 -1.48", "N 1.97 -0.89 -0.17", "N -0.20 2.13 -0.16", "N -1.73 -1.25 -0.15", "N -2.06 0.98 -1.49", "Si -2.46 0.25 0.20", "Si 1.04 -2.25 0.22", "Si 1.45 2.01 0.24", "Si 2.79 -0.22 -1.47", "Si -1.56 -2.28 -1.46", "Si -1.18 2.51 -1.46", "N 2.22 -1.02 -2.94", "N -0.20 2.42 -2.94", "N -1.97 -1.39 -2.94", "Si 1.52 2.22 -2.92", "Si 1.18 -2.41 -2.92", "Si -2.66 0.20 -2.93"]}, "reacted": {"shape": "a line", "distances_between_neighbours_ang": [2.55], "each_atom's_nearest_in_the_slab_ang": ["N 1.98", "N 1.80, N 2.02"], "heights_over_the_clean_slab's_highest_atom_but_H_ang": [1.28, 0.17], "slab_bonds_parted": {"N–Si": 1, "Si–Si": 1}, "largest_move_of_a_slab_atom_but_H_ang": 1.23, "bader_charge_e": 1.9, "atoms'_Hirshfeld_moments_muB": [1.6, -0.8], "moment_of_the_cell_muB": 0.0, "highest_filled_and_lowest_empty_level_on_the_mesh_from_the_vacuum_eV": [-5.01, -4.0], "distance_to_its_periodic_image_ang": 11.0, "atoms_from_its_middle_ang": ["W -0.33 1.10 0.56", "W 0.33 -1.10 -0.56"], "nearest_slab_atoms_ang": ["N 2.07 -1.08 -1.05", "N -0.11 2.26 -1.04", "N -1.57 -1.51 -1.14", "Si 0.84 -3.52 -0.91", "N 0.34 -2.74 -2.46", "Si 1.56 1.90 -0.94", "Si -2.24 0.04 -0.92", "Si -1.40 -2.50 -2.50", "Si 2.86 -0.43 -2.40", "Si -1.04 2.25 -2.48"]}}, "states_in_HSE06+D3(BJ)": {"flat": {"moment_of_the_cell_muB": -2.0, "highest_filled_and_lowest_empty_level_on_the_mesh_from_the_vacuum_eV": [-5.12, -3.56]}, "heaped": {"moment_of_the_cell_muB": 0.0, "highest_filled_and_lowest_empty_level_on_the_mesh_from_the_vacuum_eV": [-5.76, -2.71]}, "clean slab": {"band_edges_from_the_vacuum_on_a_3x3_mesh_through_Gamma_eV": [-6.75, -3.02]}, "D3's_part_of_heaped_less_flat_which_can_jump_with_coordination_eV": -0.21}, "lone_adatom": {"binding_against_the_free_atom_eV": {"r²SCAN+rVV10": 6.69, "PBEsol": 7.42, "rev-vdW-DF2": 7.06, "HSE06+D3(BJ)": 6.85}, "in_r²SCAN+rVV10": {"each_atom's_nearest_in_the_slab_ang": ["N 1.95, N 2.17"], "heights_over_the_clean_slab's_highest_atom_but_H_ang": [0.36], "largest_move_of_a_slab_atom_but_H_ang": 0.5, "bader_charge_e": 1.35, "atoms'_Hirshfeld_moments_muB": [1.9], "moment_of_the_cell_muB": 2.0, "highest_filled_and_lowest_empty_level_on_the_mesh_from_the_vacuum_eV": [-5.41, -3.82]}}, "free_atom's_unpaired_electrons": {"r²SCAN+rVV10": 6.0, "PBEsol": 6.0, "rev-vdW-DF2": 6.0, "HSE06+D3(BJ)": 6.0}, "bulk_metal_cohesive_energy_eV": {"r²SCAN+rVV10": 8.35, "PBEsol": 9.14, "rev-vdW-DF2": 8.73}, "clean_slab_in_r²SCAN+rVV10": {"band_edges_from_the_vacuum_on_a_3x3_mesh_through_Gamma_eV": [-6.19, -3.34]}, "notes_on_the_results": {"doubts": ["An atom of the heaped cluster lies 1.3 Å below the slab's highest atom but H, and so in the surface or a hollow of it.", "The lone adatom is only metastable. A separate search found one that stretches or opens a bond of the surface, and is more strongly bound by 0.38 eV in PBEsol (5% of its binding), 0.36 eV in rev-vdW-DF2 (5% of its binding) and 0.36 eV in r²SCAN+rVV10 (5% of its binding).", "With 2 W a reacted structure lies lower in r²SCAN+rVV10, so the intact ones that the energies use are only metastable."]}, "run_times": ["relaxations with a learned potential, and not DFT, 6 runs (124 to 125 atoms): 1 to 13 s each on one shared H100.", "search for a cluster's structures on the learned potential PET-MAD-S v1.6.0, 2 runs (124 to 125 atoms): 925 to 1,043 s each on 8 vCPUs (AMD EPYC).", "search for a cluster's structures on the learned potential PET-OMat-S v1.0.0, 2 runs (124 to 125 atoms): 420 to 699 s each on 8 vCPUs (AMD EPYC).", "r²SCAN+rVV10 points of a first look at a cluster, in the DFT code, 6 runs (124 to 125 atoms): 131 to 507 s each on 8 vCPUs (AMD EPYC, Intel Xeon).", "r²SCAN+rVV10 points of a first look at a cluster (first steps chosen on PET-MAD-S v1.6.0, corrected to them), in the DFT code, 5 runs (124 to 125 atoms): 200 to 346 s each on 8 vCPUs (AMD EPYC, Intel Xeon).", "r²SCAN+rVV10 points of a first look at a cluster (first steps chosen on PET-OMat-S v1.0.0, corrected to them), in the DFT code, 7 runs (124 to 125 atoms): 133 to 359 s each on 8 vCPUs (AMD EPYC, Intel Xeon).", "r²SCAN+rVV10 points that relax a cluster, in the DFT code, 2 runs (124 to 125 atoms): 43 to 190 s each on 8 vCPUs (AMD EPYC).", "r²SCAN+rVV10 points that relax a cluster (first steps chosen on PET-MAD-S v1.6.0, corrected to them), in the DFT code, 2 runs (125 atoms): 263 to 473 s each on 8 vCPUs (AMD EPYC, Intel Xeon).", "r²SCAN+rVV10 points that relax a cluster (first steps chosen on PET-OMat-S v1.0.0, corrected to them), in the DFT code, 4 runs (124 to 125 atoms): 107 to 424 s each on 8 vCPUs (AMD EPYC, Intel Xeon).", "r²SCAN+rVV10 points that relax a cluster, with the search for lower states (first steps chosen on PET-MAD-S v1.6.0, corrected to them), in the DFT code, 2 runs (125 atoms): 381 to 705 s each on 16 vCPUs (AMD EPYC).", "r²SCAN+rVV10 points that relax a cluster, with the search for lower states (first steps chosen on PET-OMat-S v1.0.0, corrected to them), in the DFT code (125 atoms): 440 s on 16 vCPUs (AMD EPYC).", "PBEsol points that relax a cluster, with the search for lower states (first steps chosen on PET-MAD-S v1.6.0, corrected to them), in the DFT code, 2 runs (125 atoms): 774 to 1,034 s each on 16 vCPUs (Intel Xeon).", "rev-vdW-DF2 points that relax a cluster, with the search for lower states (first steps chosen on PET-MAD-S v1.6.0, corrected to them), in the DFT code, 2 runs (125 atoms): 267 to 288 s each on 16 vCPUs (AMD EPYC).", "HSE06+D3(BJ) single point of a cluster on its slab, with the search for lower states, in the DFT code, 2 runs (125 atoms): 779 to 2,275 s each on 32 vCPUs (AMD EPYC, Intel Xeon).", "r²SCAN+rVV10 single points of a cluster lifted off its slab, with the search for lower states, in the DFT code, 2 runs (2 atoms): 135 to 158 s each on 8 vCPUs (AMD EPYC, Intel Xeon).", "r²SCAN+rVV10 relaxation of a clean slab (123 atoms): 102 s on 16 vCPUs (AMD EPYC).", "test of whether clusters break a slab's bonds, on the learned potential PET-MAD-S v1.6.0 (127 atoms): 355 s on 4 vCPUs (AMD EPYC).", "test of whether clusters break a slab's bonds, on the learned potential PET-OMat-S v1.0.0 (127 atoms): 232 s on 4 vCPUs (AMD EPYC).", "drawing of a cluster's random starts, 14 runs (124 to 129 atoms): 2 to 3 s each on 4 vCPUs (AMD EPYC).", "r²SCAN+rVV10 points that relax a cluster, with the search for lower states, in the DFT code (124 atoms): 300 s on 16 vCPUs (AMD EPYC).", "PBEsol relaxation of a clean slab, 2 runs (123 atoms): 16 to 69 s each on 16 vCPUs (AMD EPYC).", "PBEsol points that relax a cluster, with the search for lower states, in the DFT code (124 atoms): 189 s on 16 vCPUs (AMD EPYC).", "rev-vdW-DF2 relaxation of a clean slab, 2 runs (123 atoms): 26 to 96 s each on 16 vCPUs (AMD EPYC).", "rev-vdW-DF2 points that relax a cluster, with the search for lower states, in the DFT code (124 atoms): 183 s on 16 vCPUs (AMD EPYC).", "HSE06+D3(BJ) single point of a cluster on its slab, with the search for lower states, in the DFT code (124 atoms): 49 s on one H200.", "r²SCAN+rVV10 single point of a clean slab, with the search for lower states, in the DFT code (123 atoms): 106 s on 16 vCPUs (AMD EPYC).", "r²SCAN+rVV10 states of a free atom in the DFT code (1 atoms): 32 s on 8 vCPUs (AMD EPYC).", "r²SCAN+rVV10 relaxation of a bulk metal in the DFT code (1 atoms): 8 s on 8 vCPUs (AMD EPYC).", "r²SCAN+rVV10 single point of a clean slab, for its band edges, in the DFT code (123 atoms): 8 s on one H200.", "PBEsol single point of a clean slab, with the search for lower states, in the DFT code (123 atoms): 71 s on 16 vCPUs (AMD EPYC).", "PBEsol states of a free atom in the DFT code (1 atoms): 14 s on 8 vCPUs (AMD EPYC).", "PBEsol relaxation of a bulk metal in the DFT code (1 atoms): 8 s on 8 vCPUs (AMD EPYC).", "rev-vdW-DF2 single point of a clean slab, with the search for lower states, in the DFT code (123 atoms): 98 s on 16 vCPUs (AMD EPYC).", "rev-vdW-DF2 states of a free atom in the DFT code (1 atoms): 27 s on 8 vCPUs (AMD EPYC).", "rev-vdW-DF2 relaxation of a bulk metal in the DFT code (1 atoms): 9 s on 8 vCPUs (AMD EPYC).", "HSE06+D3(BJ) single point of a clean slab, with the search for lower states, in the DFT code (123 atoms): 38 s on one H100.", "HSE06+D3(BJ) states of a free atom in the DFT code (1 atoms): 36 s on 8 vCPUs (AMD EPYC).", "HSE06+D3(BJ) single point of a clean slab, for its band edges, in the DFT code (123 atoms): 11 s on one H100."]}